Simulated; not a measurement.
{"title": "Ordered monolayers of R–COOH (R = dodecyl) on bare MgO(100)", "method": "Plane-wave PAW DFT in VASP 6.6.1, at 0 K with no vibrations. rev-vdW-DF2 relaxed the structures, and r²SCAN+rVV10, optB88-vdW and BEEF-vdW are single points on those. The three vdW-DFs use VASP's recommended PAW datasets at 500 eV, and r²SCAN+rVV10 harder ones at 600 eV. The single points have real-space projectors, a dipole correction and on a metal a finer mesh of k-points than the relaxations. Smearing is Gaussian, of 0.15 eV on a metal and otherwise 0.03, and energies are extrapolated to none. At each density, rigid molecules with extended chains were packed from random starts, the learned potential PET-MAD-S with D3 relaxed and varied the best of those, and DFT relaxed the lowest few. The free molecule is the lowest of up to four conformers, with its chain extended. A second search on the potential began from the lowest arrangements of the heads and their protons that it had found with ethyl tails.", "known_errors": "This kind of calculation missed our marks against measured monolayers, each of which was compared at its measured density, or else at the one with the lowest energy per molecule. For 33 layers the change of work function was off by 0.5 to 0.6 eV (69 to 87%, by the functional), mostly too negative, which is about as poor as guessing one value. Only 8 of those were measured from a clean face, and there rev-vdW-DF2 was off by 0.4 eV (56%). The tilts of 22 were off by 23° (109%), mostly too large. The thicknesses of 13 were off by 18%, and the densities of 18 by 19%, both mostly too small. The energies are unchecked. A second, harder search of 55 random layers found a packing over 0.1 eV lower for 3 of them, by up to 0.3 eV (16%). It moved their changes of work function, which depend strongly on the packing, by about 0.14 eV (12%) on average, and by up to 1.6 eV. Finer k-points moved 16 layers' energies by at most 0.02 eV (0.3% on average). The layer is a perfect crystal with at most three molecules in its cell, on a flat face. So small a cell can space the heads unevenly, which overstates a layer's crowding. A real layer has disordered chains, domains and pinholes, and may rebuild the face, as thiolates do on Cu, Ag and Au by binding adatoms. The search started from the stated form of the head, with acidic protons free to move, so another form may be lower. No barrier to forming the layer, or to its falling apart, was calculated. The energies leave out the entropy that a gas loses on binding, and any solvent, so they don't by themselves say which density forms. ", "face": {"name": "bare MgO(100)", "made": "The slab was cut from the bulk crystal, with 3 planes, of which the lowest is held. Its back is bare and relaxed. It keeps the lattice constants of r²SCAN+rVV10, and was relaxed again in each layer's own cell."}, "molecule": {"formula": "C₁₃H₂₆O₂", "smiles": "OC(=O)CCCCCCCCCCCC", "R": "dodecyl"}, "equation": "R–COOH → RCOO* + H*", "notation": "* marks what is on the face, and a negative energy is downhill from the clean face and the gas. The H* is on one of the face's anions. A tilt is from the face's normal, and the thickness runs from the clean face's highest atom to each molecule's highest, both other than H, and is averaged over the cell's molecules. The change of work function is that of the vacuum level over the face, against that under the slab. It leaves out band bending.", "layers": [{"molecules_per_nm²": 4.55, "area_per_molecule_Å²": 22.0, "molecules_in_the_cell": 2, "k_points": "2×4", "energy_of_the_equation_per_molecule_eV": {"rev-vdW-DF2": -2.41, "r²SCAN+rVV10": -2.63, "optB88-vdW": -2.95, "BEEF-vdW": -2.07}, "energy_per_area_in_rev-vdW-DF2_eV_per_nm²": -10.9, "change_of_work_function_eV": {"rev-vdW-DF2": 0.77, "r²SCAN+rVV10": 0.87, "optB88-vdW": 0.78, "BEEF-vdW": 0.9}, "tilt_of_each_tail_degrees": [37, 36], "thickness_Å": 15.0, "gauche_bonds_within_the_cell's_tails": 0, "each_molecule's_bonds_to_the_face_Å": ["O–Mg 2.03, O–Mg 2.06", "O–Mg 2.03, O–Mg 2.07"], "packings_relaxed_with_the_potential": 480, "DFT's_other_packings_above_it_eV_per_molecule": [0.0, 0.0]}, {"molecules_per_nm²": 3.79, "area_per_molecule_Å²": 26.4, "molecules_in_the_cell": 1, "k_points": "3×4", "energy_of_the_equation_per_molecule_eV": {"rev-vdW-DF2": -2.3, "r²SCAN+rVV10": -2.51, "optB88-vdW": -2.84, "BEEF-vdW": -1.99}, "energy_per_area_in_rev-vdW-DF2_eV_per_nm²": -8.7, "change_of_work_function_eV": {"rev-vdW-DF2": 0.84, "r²SCAN+rVV10": 0.94, "optB88-vdW": 0.86, "BEEF-vdW": 0.95}, "tilt_of_each_tail_degrees": [48], "thickness_Å": 12.9, "gauche_bonds_within_the_cell's_tails": 0, "each_molecule's_bonds_to_the_face_Å": ["O–Mg 2.06, O–Mg 2.07"], "packings_relaxed_with_the_potential": 237, "DFT's_other_packings_above_it_eV_per_molecule": [0.02, 0.02]}, {"molecules_per_nm²": 3.25, "area_per_molecule_Å²": 30.8, "molecules_in_the_cell": 2, "k_points": "2×3", "energy_of_the_equation_per_molecule_eV": {"rev-vdW-DF2": -2.28, "r²SCAN+rVV10": -2.5, "optB88-vdW": -2.81, "BEEF-vdW": -1.92}, "energy_per_area_in_rev-vdW-DF2_eV_per_nm²": -7.4, "change_of_work_function_eV": {"rev-vdW-DF2": 0.77, "r²SCAN+rVV10": 0.85, "optB88-vdW": 0.78, "BEEF-vdW": 0.87}, "tilt_of_each_tail_degrees": [57, 54], "thickness_Å": 11.1, "gauche_bonds_within_the_cell's_tails": 0, "each_molecule's_bonds_to_the_face_Å": ["O–Mg 2.05, O–Mg 2.07", "O–Mg 2.06, O–Mg 2.12"], "packings_relaxed_with_the_potential": 435, "DFT's_other_packings_above_it_eV_per_molecule": [0.03, 0.04]}], "between_the_densities": {"molecules_per_nm²_with_the_lowest_energy_per_molecule": {"rev-vdW-DF2": 4.55, "r²SCAN+rVV10": 4.55, "optB88-vdW": 4.55, "BEEF-vdW": 4.55}, "one_density_is_within_0.05_eV_of_the_lowest_in_every_method": true, "energy_of_each_added_molecule_eV": {"from 3.25 to 3.79 per nm²": {"rev-vdW-DF2": -2.4, "r²SCAN+rVV10": -2.6, "optB88-vdW": -3.0, "BEEF-vdW": -2.4}, "from 3.79 to 4.55 per nm²": {"rev-vdW-DF2": -2.9, "r²SCAN+rVV10": -3.2, "optB88-vdW": -3.5, "BEEF-vdW": -2.5}}, "note": "An added molecule's energy is a small difference between two layers, which magnifies their errors several times."}, "structure_of_one_layer": {"molecules_per_nm²": 4.55, "cell_Å": [[-8.899, 5.933, 0.0], [-2.966, -2.966, 0.0], [0.0, 0.0, 42.0]], "atoms_Å": ["Mg -8.92 2.96 1.04 held", "O -7.43 4.44 1.00 held", "Mg -7.43 4.45 3.15", "O -8.92 2.96 3.10", "Mg -8.91 2.96 5.20", "O -7.43 4.45 5.23", "Mg -5.95 -0.01 1.04 held", "O -4.47 1.48 1.00 held", "Mg -4.49 1.48 3.11", "O -5.94 -0.03 3.21", "Mg -6.08 0.09 5.31", "O -4.47 1.39 5.37", "Mg -5.95 2.96 1.04 held", "O -7.43 1.48 1.00 held", "Mg -7.45 1.50 3.15", "O -5.92 2.94 3.14", "Mg -6.04 3.07 5.46", "O -7.45 1.54 5.19", "Mg -2.98 -0.01 1.04 held", "O -4.47 -1.49 1.00 held", "Mg -4.46 -1.51 3.11", "O -3.01 0.01 3.21", "Mg -2.89 -0.14 5.31", "O -4.56 -1.49 5.36", "Mg -0.02 -0.01 1.04 held", "O -1.50 -1.49 1.00 held", "Mg -1.48 -1.50 3.16", "O -0.04 0.02 3.14", "Mg 0.09 -0.10 5.48", "O -1.45 -1.51 5.20", "O -5.54 3.07 7.47", "C -4.37 3.17 7.98", "O -3.29 2.92 7.34", "C -4.25 3.58 9.43", "C -4.93 4.90 9.80", "C -4.68 5.20 11.28", "C -5.26 6.51 11.81", "C -4.91 6.74 13.28", "C -5.48 8.02 13.88", "C -5.08 8.22 15.35", "C -5.66 9.49 15.97", "C -5.25 9.69 17.43", "C -5.85 10.95 18.06", "C -5.45 11.16 19.52", "C -6.05 12.43 20.13", "H -4.70 2.76 10.03", "H -3.18 3.62 9.67", "H -4.52 5.72 9.17", "H -6.01 4.84 9.59", "H -3.58 5.21 11.46", "H -5.07 4.36 11.89", "H -6.36 6.51 11.69", "H -4.89 7.36 11.20", "H -5.26 5.87 13.87", "H -3.80 6.75 13.39", "H -6.58 8.00 13.81", "H -5.15 8.89 13.29", "H -3.97 8.25 15.42", "H -5.40 7.34 15.94", "H -5.34 10.37 15.38", "H -6.76 9.46 15.90", "H -4.15 9.73 17.50", "H -5.56 8.80 18.02", "H -5.55 11.84 17.47", "H -6.96 10.91 17.98", "H -5.76 10.28 20.11", "H -4.35 11.20 19.59", "H -5.73 12.58 21.17", "H -7.16 12.38 20.13", "H -5.76 13.32 19.55", "O -2.92 -2.56 7.49", "C -2.82 -1.39 7.99", "O -3.06 -0.32 7.33", "C -2.40 -1.25 9.44", "C -2.93 0.02 10.10", "C -2.56 0.14 11.57", "C -3.15 1.40 12.21", "C -2.81 1.58 13.69", "C -3.42 2.85 14.28", "C -3.09 3.06 15.76", "C -3.69 4.33 16.35", "C -3.34 4.53 17.83", "C -3.92 5.80 18.44", "C -3.58 5.96 19.93", "C -4.15 7.24 20.54", "H -2.70 -2.16 9.98", "H -1.29 -1.24 9.43", "H -2.57 0.90 9.54", "H -4.04 0.03 9.99", "H -1.46 0.15 11.68", "H -2.91 -0.75 12.13", "H -4.25 1.39 12.09", "H -2.79 2.29 11.66", "H -3.17 0.70 14.26", "H -1.71 1.61 13.82", "H -4.53 2.82 14.16", "H -3.08 3.73 13.70", "H -1.99 3.09 15.88", "H -3.43 2.18 16.34", "H -3.34 5.21 15.78", "H -4.79 4.31 16.23", "H -2.24 4.53 17.94", "H -3.70 3.65 18.40", "H -3.54 6.68 17.88", "H -5.02 5.81 18.32", "H -3.95 5.08 20.48", "H -2.48 5.95 20.05", "H -3.87 7.35 21.60", "H -5.25 7.25 20.48", "H -3.78 8.13 20.00", "H -4.48 -1.42 6.35", "H -4.41 1.46 6.35"]}, "run_times": ["rev-vdW-DF2 relaxation of a molecule in VASP, with the learned potential PET-MAD-S choosing the steps, 2 runs (41 atoms): 335 to 336 s each on 32 vCPUs (AMD EPYC).", "single points of a molecule in VASP, in rev-vdW-DF2, optB88-vdW, BEEF-vdW (41 atoms): 373 s on 32 vCPUs (AMD EPYC).", "single points of a molecule in VASP, in r²SCAN+rVV10 (41 atoms): 443 s on 32 vCPUs (AMD EPYC).", "search over packings with the learned potential PET-MAD-S and D3, 12 runs (52 to 124 atoms): 385 to 1,078 s each on 32 vCPUs (AMD EPYC, Intel Xeon).", "rev-vdW-DF2 relaxation in VASP, with the learned potential PET-MAD-S choosing the steps, 9 runs (59 to 124 atoms): 292 to 1,011 s each on 32 vCPUs (AMD EPYC, Intel Xeon).", "rev-vdW-DF2 relaxation in VASP, with the learned potential PET-MAD-S choosing the steps, 7 runs (18 to 42 atoms): 169 to 811 s each on 16 vCPUs (AMD EPYC).", "single points in VASP, in rev-vdW-DF2, optB88-vdW, BEEF-vdW, 3 runs (59 to 124 atoms): 325 to 858 s each on 32 vCPUs (AMD EPYC).", "single points in VASP, in r²SCAN+rVV10, 6 runs (18 to 124 atoms): 254 to 979 s each on 32 vCPUs (AMD EPYC).", "single points in VASP, in rev-vdW-DF2, with spin, 3 runs (59 to 124 atoms): 271 to 528 s each on 32 vCPUs (AMD EPYC, Intel Xeon).", "single points in VASP, in rev-vdW-DF2, optB88-vdW, BEEF-vdW, 3 runs (18 to 42 atoms): 423 to 650 s each on 16 vCPUs (AMD EPYC).", "search over packings with the learned potential PET-MAD-S and D3, 6 runs (29 to 59 atoms): 113 to 318 s each on 16 vCPUs (AMD EPYC, Intel Xeon)."]}